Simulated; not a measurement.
{"property": "binding of a point defect to a dislocation", "host": "Ta", "host_structure": "bcc", "dislocation": "1/2⟨111⟩ edge dislocation", "burgers_vector": "1/2⟨111⟩, 2.84 Å long", "line": "⟨112⟩", "glide_plane": "{110}", "defect": "Mo in place of Ta", "series": ["Substitutes for Ta, and its vacancy, at the 1/2⟨111⟩ edge dislocation in Ta, by defect", "Mo in place of Ta at the dislocations of Ta, by dislocation", "Substitutional Mo at the 1/2⟨111⟩ edge dislocation in bcc elements, by host"], "definition": "The defect's energy in the perfect crystal less that at its best place found at the core, each over the same cell without it, so that a positive value means attraction. The defect is defined by the atoms added and removed, and may take any shape.", "cell": "A periodic cell of 414 atoms, 8.0 Å long along the line, has two straight dislocations of opposite sign. Each lies 20 Å from the nearest other, and the cell was strained to cancel its mean normal stresses across the line, which leaves shear stresses of up to 0.3 GPa. One dislocation takes the defect.", "method": "Plane-wave PAW DFT in our DFT code, at 0 K, with no vibrations or spin–orbit coupling. Every run has a cutoff of 330 eV (the middle of its fade, and below the program's default for many elements), with our DFT code's larger frozen core for Ta, and Gaussian smearing of 0.25 eV. PBEsol relaxed the structures, at its own lattice. The values in r²SCAN and RPBE are single points on those, scaled to each one's own volume. Each supercell's energy follows our DFT code's search for lower electronic states, magnetic ones included. The reference is a perfect supercell of 216 atoms with the same length along the line. Forces are under 0.02 eV/Å, with the atoms over 11 Å across the line from the defect held, on a 1×1×2 k-mesh that is shifted by a quarter step. Half-shifted meshes of 2×2×8 and 3×3×8 in the two cells, run from the same moments with no new search, change PBEsol's binding by +0.00 eV, which is added to each method's value. They also decide between places within 0.08 eV.", "search": "At the core the learned potential PET-MAD made 47 relaxations, from unlike sites and from random leaps. DFT relaxed 5 structures: the lowest of those and some sites picked for their strain or bonding. The perfect crystal was searched likewise, with 1 in DFT.", "known_errors": "This kind of calculation narrowly missed its check against measurements. r²SCAN gave 9 of 13 bindings within a factor of 1.5 (median error 18%), while H in Al, N in Fe, O in Ta and Ag in Al were 36 to 70% too weak. Differences between like cases had 13 of 16 signs right, but a median error of 53%, where 50% was allowed. That covers only the hosts Al, Fe, Ni, Cu, Ag, Ta and W. In a test with embedded-atom potentials, this cell bound a vacancy 8% more strongly in W and 2% more strongly in Fe than a cell over twice as wide. In 5 DFT repeats, a line at least half as long again changed the binding by 0.015 eV (3%) on average. In 11 random cases, a search twice as wide and from another seed changed none by over 0.03 eV (3%). On nine bindings in Al, Cu, Mo and W, eight of them in smaller cells, r²SCAN in VASP differed by 0.012 eV (2%) on average, and by at most 0.035 eV (9%). On 27 in Al, Nb and Ta it differed by 0.029 eV (4%) on average, and most for Fe, whose moments differed too: by 0.12 eV (14%) in Ta, and by 0.23 eV in Nb, where our DFT code found no binding. In 58 tests of r²SCAN, PBEsol and RPBE on small cells, these settings gave forces within 0.5% of those at 600 eV with the default cores.", "binding_energy_eV": {"PBEsol": 0.11, "r²SCAN": 0.12, "RPBE": 0.12}, "agreement": "All find attraction. They span 0.01 eV, or 9% of their mean size.", "by_place": {"about": "PBEsol's binding at each unlike place that it relaxed, on the relaxations' mesh, plus the finer meshes' change of the best place's binding. So the other rows can be 0.1 eV off.", "columns": ["x from the core's middle (Å)", "y", "the clean site's volume (% over the crystal's)", "nearest atoms", "binding (eV)"], "rows": [[0.0, -3.1, -3.8, "12 Ta at 2.65–3.26 Å", 0.11], [4.3, -0.5, -1.8, "9 Ta at 2.55–3.14 Å", 0.07], [-1.7, -0.7, -3.3, "9 Ta at 2.52–3.12 Å", 0.06], [-14.5, 0.0, -0.3, "14 Ta at 2.77–3.31 Å", 0.02, "between the dislocations"], [0.6, 1.8, 11.5, "11 Ta at 2.71–3.38 Å", -0.48]]}, "structures_in_PBEsol": {"about": "Of the main states. Atoms are given in Å from the guest, with z along the line, and at the core y normal to {110}. The crystal's nearest neighbours are 2.84 Å apart. A Löwdin charge depends on its basis, and suits only a comparison of the two places.", "clean_core": {"atoms_unlike_the_crystal's_by_common_neighbour_analysis_in_8.04_ang_of_line": {"other": 13}}, "at_the_core": {"ang_from_the_core's_middle": 3.1, "side": "the extra half-plane's (compressed)", "clean_site's_Voronoi_volume_percent_over_the_crystal's": -3.8, "nearest_atoms": "12 Ta at 2.65–3.26 Å", "ang_off_its_site": 0.0, "host_atoms_that_moved_over_0.3_bonds": 0, "Lowdin_charge_e": 0.09, "moment_added_to_the_cell_muB": 0.0, "atoms": ["Mo 0.00 0.00 0.00", "Ta -2.64 0.09 -0.03", "Ta 2.65 0.08 0.03", "Ta 0.90 -2.28 -1.31", "Ta -0.91 -2.28 1.31", "Ta -0.84 2.36 1.22", "Ta 0.85 2.37 -1.23", "Ta 0.88 0.01 2.67", "Ta -0.88 0.01 -2.67", "Ta 1.80 0.04 -2.67", "Ta -1.80 0.04 2.67", "Ta -1.85 -2.31 -1.36", "Ta 1.84 -2.31 1.37", "Ta -1.71 2.44 -1.51", "Ta 1.73 2.43 1.51"]}, "in_the_perfect_crystal": {"nearest_atoms": "14 Ta at 2.79–3.31 Å", "ang_off_its_site": 0.0, "host_atoms_that_moved_over_0.3_bonds": 0, "Lowdin_charge_e": 0.09, "moment_added_to_the_cell_muB": 0.0, "atoms": ["Mo 0.00 0.00 0.00", "Ta -0.93 -2.28 1.32", "Ta 0.93 -2.28 -1.32", "Ta -2.79 0.00 0.00", "Ta -0.93 2.28 1.32", "Ta 0.93 2.28 -1.32", "Ta 2.79 0.00 0.00", "Ta -0.93 0.00 -2.64", "Ta 0.93 0.00 2.64", "Ta -1.91 -2.33 -1.35", "Ta 1.91 2.34 1.35", "Ta -1.91 2.34 -1.35", "Ta 1.91 -2.33 1.35", "Ta -1.90 0.00 2.71", "Ta 1.90 0.00 -2.71"]}}, "run_times": ["PBEsol relaxation of the host alone in the dipole's cell, with a search for lower electronic states, in our DFT code (414 atoms): 88 s on one H200.", "a search of a defect's sites and shapes, with the learned potential PET-MAD, 2 runs (216 to 414 atoms): 59 to 161 s each on 16 vCPUs (AMD EPYC, Intel Xeon).", "PBEsol relaxation of the defect in the dipole's cell, with a search for lower electronic states, in our DFT code, 5 runs (414 atoms): 83 to 93 s each on one H100.", "PBEsol single point of the host alone in the dipole's cell, on a finer mesh, in our DFT code (414 atoms): 34 s on one H100.", "PBEsol single point of the defect in the dipole's cell, on a finer mesh, in our DFT code, 3 runs (414 atoms): 33 s each on one H100.", "r²SCAN single point of the defect in the dipole's cell, with a search for lower electronic states, in our DFT code (414 atoms): 132 s on one H100.", "r²SCAN single point of the host alone in the dipole's cell, with a search for lower electronic states, in our DFT code (414 atoms): 118 s on one H100.", "RPBE single point of the defect in the dipole's cell, with a search for lower electronic states, in our DFT code (414 atoms): 70 s on one H100.", "RPBE single point of the host alone in the dipole's cell, with a search for lower electronic states, in our DFT code (414 atoms): 64 s on one H200.", "PBEsol relaxation of the host alone in the perfect supercell, with a search for lower electronic states, in our DFT code (216 atoms): 687 s on 16 vCPUs (AMD EPYC).", "PBEsol relaxation of the defect in the perfect supercell, with a search for lower electronic states, in our DFT code (216 atoms): 29 s on one H100.", "PBEsol single point of the host alone in the perfect supercell, on a finer mesh, in our DFT code (216 atoms): 20 s on one H200.", "PBEsol single point of the defect in the perfect supercell, on a finer mesh, in our DFT code (216 atoms): 21 s on one H100.", "r²SCAN single point of the defect in the perfect supercell, with a search for lower electronic states, in our DFT code (216 atoms): 41 s on one H100.", "r²SCAN single point of the host alone in the perfect supercell, with a search for lower electronic states, in our DFT code (216 atoms): 1,145 s on 16 vCPUs (AMD EPYC).", "RPBE single point of the defect in the perfect supercell, with a search for lower electronic states, in our DFT code (216 atoms): 25 s on one H100.", "RPBE single point of the host alone in the perfect supercell, with a search for lower electronic states, in our DFT code (216 atoms): 814 s on 16 vCPUs (AMD EPYC)."]}